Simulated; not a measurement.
{"material": "P6₃/mmc CuScO₂(10-10) on Cm ScAl₃N₄(010) [wurtzite (11-20)]", "family": "junctions of semiconductors and insulators", "design": {"substrate": "ScAl3N4", "film": "CuScO2", "fit": 1}, "method": "One abrupt interface between two stoichiometric slabs in vacuum, at 0 K, with the film strained to the substrate. Indices are on the axes of each space group's standard setting. Each crystal was relaxed beforehand in r²SCAN+rVV10 in VASP. The learned potential PET-MAD ranked its faces and endings, and with D3 chose the arrangement, and but for magnetic metals and some other magnets set the film's thinning and inner displacements and each slab's far face, which DFT holds as they are. r²SCAN+rVV10 in our DFT code (PAW, 480 eV, dipole correction) relaxed up to 6 Å on each side of the interface, and the same atoms of each slab alone, for up to three pairs of endings. The values are those of the pair with the highest work of separation less the cost of its two cuts, which is the potential's less what the bare slabs gain in DFT. Band edges are those of the unstrained bulk crystals in HSE06, plus any spin–orbit shift from r²SCAN in VASP, lined up by the atoms' potentials in each slab's middle, and followed to the interface along any field there.", "check_against_measurements": {"summary": "The valence offsets were compared with published measurements on 103 pairs, whatever face was measured, and the conduction offsets on 40, many of them derived from measured gaps. They were 0.91 and 0.93 eV off (root mean square). Half of the valence offsets were within 0.38 eV, but 19 missed by over 1 eV, and the worst by 3.9 eV. Sorted afterwards, those with a face that is said to be made neutral by a partly filled plane, or with a warning of a field, did no better than predicting no change, and those with a gap of over 6 eV were about 1.2 eV off. The work and the dipole are unchecked. About a fifth of the library was added after this comparison: most of its magnets, ordered alloys and semimetals, every crystal of over 24 atoms, and those with Pr, Nd or a noble gas.", "properties": {"valence offset": {"bar": "missed, with a mean error in a change of 0.92 eV, against a bar of 0.35 and 1.76 for predicting no change", "least_change_taken_as_resolved": "0.95 eV"}, "conduction offset": {"bar": "missed, with a mean error in a change of 0.70 eV, against a bar of 0.35 and 1.42 for predicting no change", "least_change_taken_as_resolved": "0.95 eV"}}}, "known_limit": "Our DFT code often warns that a k-mesh, which is shifted off Γ, lacks the crystal's symmetry. For 107 bulk crystals with that warning, the HSE06 gaps were within 0.1 eV of VASP's. Its effect on the slabs is untested.", "warnings": ["ScAl₃N₄ is a small ordered cell, which stands for a crystal whose mixed atoms are usually disordered. Its gap and band edges may differ from a random one's by a few tenths of an eV.", "Nothing tests how far the two crystals would react in time, or whether this interface could be grown. Other faces, endings or oxygen contents can give very different values."], "caution": "Some of these results are doubtful; see the notes after them.", "substrate": {"formula": "ScAl3N4", "space_group": "Cm", "lattice_lengths_A": [11.554, 3.202, 5.592], "face": "(010)", "cells_in_the_ending": 1, "outer_planes_before_relaxing": "ScAl₃N₄, ScAl₃N₄ at 1.6 Å", "on_the_relaxed_bare_face": "each element's outermost atom lies at a depth of 0.0 Å for Sc, 0.1 Å for N and 0.4 Å for Al", "hse06_gap_eV": 5.04, "r2scan_rvv10_gap_without_spin_orbit_coupling_eV": 4.23, "spin_orbit_coupling_included": false, "bare_ionisation_energy_eV": 6.02, "bare_electron_affinity_eV": 0.98}, "film": {"formula": "CuScO2", "space_group": "P6_3/mmc", "lattice_lengths_A": [3.212, 3.212, 11.378], "face": "(10-10)", "cells_in_the_ending": 1, "outer_planes_before_relaxing": "CuO₂, Sc₂ at 0.9 Å, CuO₂ at 1.9 Å, CuO₂ at 2.8 Å", "on_the_relaxed_bare_face": "each element's outermost atom lies at a depth of 0.0 Å for O, 0.1 Å for Cu and 0.8 Å for Sc", "note": "The lattice lengths are the unstrained crystal's, and the bare levels the strained film's.", "hse06_gap_eV": 3.65, "r2scan_rvv10_gap_without_spin_orbit_coupling_eV": 2.55, "spin_orbit_coupling_included": true, "bare_ionisation_energy_eV": 5.73, "bare_electron_affinity_eV": 2.08}, "fit": "3 cells of CuScO₂(10-10) on 2 of ScAl₃N₄(010), with [1-210] along [101], in 113.1 Å² and 360 atoms; the film is strained by +4.9% and −1.7% in the plane and −0.6% along its normal", "values": {"valence_offset_eV": 0.04, "conduction_offset_eV": -1.35, "work_of_separation_J_per_m2": 1.5, "shortest_distance_across_A": 1.75, "interface_dipole_eV": -0.25, "alignment": "between types I and II, as the two valence edges are nearly level"}, "standard_errors": {}, "definitions": {"valence_offset_eV": "The film's valence edge less the substrate's.", "conduction_offset_eV": "The film's conduction edge less the substrate's.", "work_of_separation_J_per_m2": "The energy to part the interface into two relaxed slabs, with the film still strained.", "shortest_distance_across_A": "The shortest distance between an atom of the substrate and one of the film.", "interface_dipole_eV": "How far joining raises the film's levels against the substrate's, from where a common vacuum level puts them."}, "search": ["the learned potential PET-MAD, with D3's dispersion, relaxed 32 placings, and has a work of separation of 1.63 J/m² for this one", "ScAl₃N₄ ends, before relaxing and in one cell of its face, in ScAl₃N₄, ScAl₃N₄ at 1.6 Å", "CuScO₂ ends, before relaxing and in one cell of its face, in CuO₂, Sc₂ at 0.9 Å, CuO₂ at 1.9 Å, CuO₂ at 2.8 Å", "ScAl₃N₄'s indices are on its ordered cell's axes, and its (010) is the (11-20) face of its parent wurtzite"], "other_endings": [], "bonding": "shortest distance across 1.75 Å (O–Al, the film's atom first); contacts within 1.17 times their covalent radii and 0.7 Å of both atoms' shortest: O–Al 4.4 per nm² at 1.75–1.82 Å, Cu–N 1.8 per nm² at 1.92–1.95 Å, O–Sc 2.7 per nm² at 2.06–2.45 Å, Sc–N 3.5 per nm² at 2.10–2.42 Å, Cu–Sc 0.9 per nm² at 2.99 Å", "structure": {"cell_A": [[0.0, 10.111, 0.0], [-11.184, 0.0, 0.0], [0.0, 0.0, 50.4]], "symbols": "Sc Al Al Al N N N N Sc Al Al Al N N N N Sc Al Al Al N N N N Sc Al Al Al N N N N Sc Al Al Al N N N N Sc Al Al Al N N N N Sc Al Al Al N N N N Sc Al Al Al N N N N Sc Al Al Al N N N N Sc Al Al Al N N N N Sc Al Al Al N N N N Sc Al Al Al N N N N Sc Al Al Al N N N N Sc Al Al Al N N N N Sc Al Al Al N N N N Sc Al Al Al N N N N Sc Al Al Al N N N N Sc Al Al Al N N N N Sc Al Al Al N N N N Sc Al Al Al N N N N Sc Al Al Al N N N N Sc Al Al Al N N N N Sc Al Al Al N N N N Sc Al Al Al N N N N Cu O O Sc Sc Cu O O Cu O O Sc Sc Cu O O Cu O O Sc Sc Cu O O Cu O O Sc Sc Cu O O Cu O O Sc Sc Cu O O Cu O O Sc Sc Cu O O Cu O O Sc Sc Cu O O Cu O O Sc Sc Cu O O Cu O O Sc Sc Cu O O Cu O O Sc Sc Cu O O Cu O O Sc Sc Cu O O Cu O O Sc Sc Cu O O Cu O O Sc Sc Cu O O Cu O O Sc Sc Cu O O Cu O O Sc Sc Cu O O Cu O O Sc Sc Cu O O Cu O O Sc Sc Cu O O Cu O O Sc Sc Cu O O Cu O O Sc Sc Cu O O Cu O O Sc Sc Cu O O Cu O O Sc Sc Cu O O", "substrate_atoms": 192, "positions_from_the_learned_potential_A": [[-2.88, 4.99, 6.57], [-1.11, 2.71, 7.15], [-2.58, 0.13, 7.02], [-1.18, 7.66, 7.05], [-0.95, 4.47, 6.85], [-2.73, 1.93, 6.93], [-1.04, 9.41, 6.65], [-2.81, 6.93, 6.93], [-5.57, 10.06, 8.24], [-3.72, 7.6, 8.38], [-5.61, 5.1, 8.34], [-3.76, 2.55, 8.39], [-3.59, 9.51, 8.38], [-5.59, 7.06, 8.4], [-3.86, 4.41, 8.26], [-5.59, 2.03, 8.44], [-2.82, 5.04, 9.92], [-0.91, 2.62, 10.03], [-2.75, 0.04, 9.99], [-0.96, 7.6, 10.01], [-0.82, 4.52, 9.99], [-2.77, 2.01, 9.99], [-1.01, 9.48, 9.92], [-2.81, 7.12, 10.01], [-5.59, 10.11, 11.57], [-3.69, 7.68, 11.57], [-5.56, 5.11, 11.57], [-3.73, 2.54, 11.57], [-3.59, 9.58, 11.57], [-5.55, 7.07, 11.57], [-3.83, 4.41, 11.57], [-5.59, 2.08, 11.57], [-2.79, 5.05, 13.18], [-0.89, 2.63, 13.18], [-2.76, 0.05, 13.18], [-0.93, 7.6, 13.18], [-0.8, 4.53, 13.18], [-2.76, 2.01, 13.18], [-1.04, 9.47, 13.18], [-2.79, 7.13, 13.18], [-5.59, 10.11, 14.78], [-3.69, 7.68, 14.78], [-5.56, 5.11, 14.78], [-3.73, 2.54, 14.78], [-3.59, 9.58, 14.78], [-5.55, 7.07, 14.78], [-3.83, 4.41, 14.78], [-5.59, 2.08, 14.78], [-2.79, 5.05, 16.38], [-0.89, 2.63, 16.38], [-2.76, 0.05, 16.38], [-0.93, 7.6, 16.38], [-0.8, 4.53, 16.38], [-2.76, 2.01, 16.38], [-1.04, 9.47, 16.38], [-2.79, 7.13, 16.38], [-5.59, 10.11, 17.98], [-3.69, 7.68, 17.98], [-5.56, 5.11, 17.98], [-3.73, 2.54, 17.98], [-3.59, 9.58, 17.98], [-5.55, 7.07, 17.98], [-3.83, 4.41, 17.98], [-5.59, 2.08, 17.98], [-2.78, 5.03, 19.6], [-0.9, 2.62, 19.57], [-2.76, 0.05, 19.58], [-0.93, 7.61, 19.55], [-0.79, 4.52, 19.57], [-2.77, 2.01, 19.56], [-1.03, 9.48, 19.59], [-2.79, 7.12, 19.54], [-5.61, 10.09, 21.24], [-3.71, 7.65, 21.08], [-5.57, 5.08, 21.11], [-3.78, 2.54, 21.12], [-3.63, 9.55, 21.17], [-5.56, 7.06, 21.13], [-3.83, 4.42, 21.22], [-5.62, 2.04, 21.1], [-2.86, 4.99, 22.92], [-0.99, 2.56, 22.75], [-2.79, 0.05, 22.77], [-0.96, 7.63, 22.67], [-0.89, 4.48, 22.73], [-2.83, 1.98, 22.67], [-1.08, 9.49, 22.77], [-2.81, 7.08, 22.68], [-5.65, 10.01, 24.6], [-3.93, 7.78, 23.93], [-5.57, 5.02, 24.15], [-3.91, 2.41, 24.2], [-3.63, 9.51, 24.42], [-5.53, 6.96, 24.24], [-3.95, 4.27, 24.55], [-5.66, 1.86, 24.21], [-8.47, 4.99, 6.57], [-6.7, 2.71, 7.15], [-8.17, 0.13, 7.02], [-6.78, 7.66, 7.05], [-6.54, 4.47, 6.85], [-8.33, 1.93, 6.93], [-6.63, 9.41, 6.65], [-8.4, 6.93, 6.93], [-11.16, 10.06, 8.24], [-9.32, 7.6, 8.38], [-0.02, 5.1, 8.34], [-9.35, 2.55, 8.39], [-9.18, 9.51, 8.38], [-11.18, 7.06, 8.4], [-9.46, 4.41, 8.26], [-11.18, 2.03, 8.44], [-8.41, 5.04, 9.92], [-6.5, 2.62, 10.03], [-8.34, 0.04, 9.99], [-6.55, 7.6, 10.01], [-6.41, 4.52, 9.99], [-8.36, 2.01, 9.99], [-6.6, 9.48, 9.92], [-8.4, 7.12, 10.01], [-11.18, 10.11, 11.57], [-9.28, 7.68, 11.57], [-11.15, 5.11, 11.57], [-9.32, 2.54, 11.57], [-9.19, 9.58, 11.57], [-11.14, 7.07, 11.57], [-9.43, 4.41, 11.57], [-11.18, 2.08, 11.57], [-8.39, 5.05, 13.18], [-6.48, 2.63, 13.18], [-8.35, 0.05, 13.18], [-6.53, 7.6, 13.18], [-6.39, 4.53, 13.18], [-8.35, 2.01, 13.18], [-6.63, 9.47, 13.18], [-8.39, 7.13, 13.18], [-11.18, 10.11, 14.78], [-9.28, 7.68, 14.78], [-11.15, 5.11, 14.78], [-9.32, 2.54, 14.78], [-9.19, 9.58, 14.78], [-11.14, 7.07, 14.78], [-9.43, 4.41, 14.78], [-11.18, 2.08, 14.78], [-8.39, 5.05, 16.38], [-6.48, 2.63, 16.38], [-8.35, 0.05, 16.38], [-6.53, 7.6, 16.38], [-6.39, 4.53, 16.38], [-8.35, 2.01, 16.38], [-6.63, 9.47, 16.38], [-8.39, 7.13, 16.38], [-11.18, 10.11, 17.98], [-9.28, 7.68, 17.98], [-11.15, 5.11, 17.98], [-9.32, 2.54, 17.98], [-9.19, 9.58, 17.98], [-11.14, 7.07, 17.98], [-9.43, 4.41, 17.98], [-11.18, 2.08, 17.98], [-8.41, 5.03, 19.64], [-6.51, 2.61, 19.55], [-8.36, 0.04, 19.6], [-6.54, 7.61, 19.56], [-6.42, 4.52, 19.53], [-8.38, 2.02, 19.58], [-6.62, 9.48, 19.6], [-8.39, 7.12, 19.56], [-11.17, 0.01, 21.19], [-9.29, 7.64, 21.15], [-11.16, 5.09, 21.18], [-9.36, 2.58, 21.18], [-9.18, 9.56, 21.21], [-11.16, 7.06, 21.11], [-9.41, 4.45, 21.32], [-0.02, 2.08, 21.16], [-8.38, 4.98, 23.08], [-6.54, 2.55, 22.72], [-8.37, 0.07, 22.83], [-6.56, 7.57, 22.71], [-6.42, 4.44, 22.61], [-8.43, 2.03, 22.77], [-6.63, 9.43, 22.9], [-8.35, 7.05, 22.72], [-0.07, 9.93, 24.47], [-9.35, 7.72, 24.14], [-0.12, 5.28, 24.24], [-9.58, 2.55, 24.27], [-9.19, 9.58, 24.44], [-11.1, 7.13, 24.09], [-9.72, 4.39, 24.63], [-0.11, 1.88, 24.28], [-4.93, 8.63, 43.8], [-6.73, 8.63, 43.83], [-3.12, 8.63, 43.83], [-7.51, 6.94, 43.0], [-2.34, 6.94, 43.0], [-10.52, 8.63, 41.99], [-8.71, 8.63, 42.14], [-1.15, 8.63, 42.14], [-4.93, 6.94, 41.14], [-6.75, 6.94, 41.14], [-3.12, 6.94, 41.14], [-7.78, 8.63, 40.28], [-2.08, 8.63, 40.28], [-10.52, 6.94, 39.39], [-8.72, 6.95, 39.37], [-1.14, 6.94, 39.37], [-4.93, 8.64, 38.45], [-6.75, 8.63, 38.44], [-3.12, 8.63, 38.44], [-7.73, 6.95, 37.53], [-2.13, 6.94, 37.53], [-10.52, 8.64, 36.62], [-8.71, 8.63, 36.62], [-1.15, 8.63, 36.62], [-4.93, 6.95, 35.69], [-6.75, 6.95, 35.68], [-3.12, 6.94, 35.68], [-7.73, 8.63, 34.77], [-2.13, 8.63, 34.77], [-10.52, 0.21, 33.85], [-8.71, 0.2, 33.86], [-1.15, 0.2, 33.86], [-4.93, 8.64, 32.92], [-6.75, 8.63, 32.91], [-3.12, 8.63, 32.92], [-7.73, 6.95, 32.01], [-2.13, 6.94, 32.01], [-10.52, 8.64, 31.09], [-8.71, 8.63, 31.1], [-1.15, 8.63, 31.1], [-4.92, 6.95, 30.17], [-6.73, 7.0, 30.18], [-3.11, 6.92, 30.16], [-7.82, 8.6, 29.31], [-2.21, 8.7, 29.28], [-10.61, 0.09, 28.33], [-8.8, 0.07, 28.26], [-1.23, 0.18, 28.36], [-5.01, 8.74, 27.24], [-6.62, 9.0, 26.39], [-3.21, 8.48, 27.42], [-6.9, 6.8, 26.03], [-1.82, 7.08, 26.53], [-10.44, 8.11, 26.39], [-8.82, 7.17, 25.79], [-0.98, 8.98, 26.05], [-4.93, 1.89, 43.8], [-6.73, 1.89, 43.83], [-3.12, 1.89, 43.83], [-7.51, 0.2, 43.0], [-2.34, 0.2, 43.0], [-10.52, 1.89, 41.99], [-8.71, 1.89, 42.14], [-1.15, 1.88, 42.14], [-4.93, 0.2, 41.14], [-6.75, 0.2, 41.14], [-3.12, 0.2, 41.14], [-7.78, 1.89, 40.28], [-2.08, 1.89, 40.28], [-10.52, 0.2, 39.39], [-8.72, 0.21, 39.37], [-1.15, 0.2, 39.37], [-4.93, 1.9, 38.45], [-6.75, 1.89, 38.44], [-3.12, 1.88, 38.44], [-7.73, 0.2, 37.53], [-2.13, 0.2, 37.53], [-10.52, 1.9, 36.62], [-8.71, 1.89, 36.62], [-1.15, 1.89, 36.62], [-4.93, 0.21, 35.69], [-6.75, 0.21, 35.68], [-3.12, 0.2, 35.68], [-7.73, 1.89, 34.77], [-2.13, 1.89, 34.77], [-10.52, 3.58, 33.85], [-8.71, 3.57, 33.86], [-1.15, 3.57, 33.86], [-4.93, 1.9, 32.92], [-6.75, 1.89, 32.91], [-3.12, 1.88, 32.92], [-7.73, 0.2, 32.01], [-2.13, 0.2, 32.01], [-10.52, 1.9, 31.09], [-8.71, 1.89, 31.1], [-1.15, 1.89, 31.1], [-4.98, 0.18, 30.16], [-6.8, 0.2, 30.1], [-3.16, 0.13, 30.25], [-7.76, 1.9, 29.24], [-2.09, 1.86, 29.18], [-10.54, 3.63, 28.07], [-8.72, 3.66, 28.28], [-1.17, 3.31, 27.82], [-5.16, 1.59, 27.65], [-6.91, 1.81, 27.39], [-3.44, 1.43, 27.85], [-8.22, 0.26, 26.33], [-2.59, 0.18, 26.46], [-0.48, 2.46, 26.06], [-8.74, 2.04, 25.72], [-2.77, 2.01, 25.51], [-4.93, 5.26, 43.8], [-6.73, 5.26, 43.83], [-3.12, 5.26, 43.83], [-7.51, 3.57, 43.0], [-2.34, 3.57, 43.0], [-10.52, 5.26, 41.99], [-8.71, 5.26, 42.14], [-1.15, 5.26, 42.14], [-4.93, 3.57, 41.14], [-6.75, 3.57, 41.14], [-3.12, 3.57, 41.14], [-7.78, 5.26, 40.28], [-2.08, 5.26, 40.28], [-10.52, 3.57, 39.39], [-8.72, 3.58, 39.37], [-1.14, 3.57, 39.37], [-4.93, 5.27, 38.45], [-6.75, 5.26, 38.44], [-3.12, 5.26, 38.44], [-7.73, 3.58, 37.53], [-2.13, 3.57, 37.53], [-10.52, 5.27, 36.62], [-8.71, 5.26, 36.62], [-1.15, 5.26, 36.62], [-4.93, 3.58, 35.69], [-6.75, 3.58, 35.68], [-3.12, 3.57, 35.68], [-7.73, 5.26, 34.77], [-2.13, 5.26, 34.77], [-10.52, 6.95, 33.85], [-8.71, 6.94, 33.86], [-1.15, 6.94, 33.86], [-4.93, 5.27, 32.92], [-6.75, 5.26, 32.91], [-3.12, 5.26, 32.92], [-7.73, 3.58, 32.01], [-2.13, 3.57, 32.01], [-10.52, 5.27, 31.09], [-8.71, 5.26, 31.1], [-1.15, 5.26, 31.1], [-4.91, 3.57, 30.09], [-6.74, 3.54, 30.13], [-3.07, 3.61, 30.07], [-7.75, 5.3, 29.25], [-2.17, 5.32, 29.27], [-10.49, 6.83, 28.48], [-8.72, 6.97, 28.53], [-1.1, 6.95, 28.39], [-4.89, 5.47, 27.73], [-6.66, 5.4, 27.56], [-3.12, 5.51, 27.47], [-7.61, 3.51, 26.47], [-2.68, 3.96, 26.21], [-9.73, 5.39, 26.3], [-7.03, 4.91, 25.13], [-1.39, 5.31, 25.52]], "relaxed_positions_A": [[-2.88, 4.99, 6.57], [-1.11, 2.71, 7.15], [-2.58, 0.13, 7.02], [-1.18, 7.66, 7.05], [-0.95, 4.47, 6.85], [-2.73, 1.93, 6.93], [-1.04, 9.41, 6.65], [-2.81, 6.93, 6.93], [-5.57, 10.06, 8.24], [-3.72, 7.6, 8.38], [-5.61, 5.1, 8.34], [-3.76, 2.55, 8.39], [-3.59, 9.51, 8.38], [-5.59, 7.06, 8.4], [-3.86, 4.41, 8.26], [-5.59, 2.03, 8.44], [-2.82, 5.04, 9.92], [-0.91, 2.62, 10.03], [-2.75, 0.04, 9.99], [-0.96, 7.6, 10.01], [-0.82, 4.52, 9.99], [-2.77, 2.01, 9.99], [-1.01, 9.48, 9.92], [-2.81, 7.12, 10.01], [-5.59, 10.11, 11.57], [-3.69, 7.68, 11.57], [-5.56, 5.11, 11.57], [-3.73, 2.54, 11.57], [-3.59, 9.58, 11.57], [-5.55, 7.07, 11.57], [-3.83, 4.41, 11.57], [-5.59, 2.08, 11.57], [-2.79, 5.05, 13.18], [-0.89, 2.63, 13.18], [-2.76, 0.05, 13.18], [-0.93, 7.6, 13.18], [-0.8, 4.53, 13.18], [-2.76, 2.01, 13.18], [-1.04, 9.47, 13.18], [-2.79, 7.13, 13.18], [-5.59, 10.11, 14.78], [-3.69, 7.68, 14.78], [-5.56, 5.11, 14.78], [-3.73, 2.54, 14.78], [-3.59, 9.58, 14.78], [-5.55, 7.07, 14.78], [-3.83, 4.41, 14.78], [-5.59, 2.08, 14.78], [-2.79, 5.05, 16.38], [-0.89, 2.63, 16.38], [-2.76, 0.05, 16.38], [-0.93, 7.6, 16.38], [-0.8, 4.53, 16.38], [-2.76, 2.01, 16.38], [-1.04, 9.47, 16.38], [-2.79, 7.13, 16.38], [-5.59, 10.11, 17.98], [-3.69, 7.68, 17.98], [-5.56, 5.11, 17.98], [-3.73, 2.54, 17.98], [-3.59, 9.58, 17.98], [-5.55, 7.07, 17.98], [-3.83, 4.41, 17.98], [-5.59, 2.08, 17.98], [-2.78, 5.03, 19.6], [-0.89, 2.62, 19.57], [-2.77, 0.06, 19.58], [-0.93, 7.61, 19.55], [-0.79, 4.52, 19.57], [-2.77, 2.02, 19.56], [-1.03, 9.48, 19.59], [-2.78, 7.11, 19.54], [-5.61, 10.09, 21.26], [-3.7, 7.65, 21.08], [-5.57, 5.09, 21.11], [-3.78, 2.55, 21.13], [-3.62, 9.55, 21.17], [-5.56, 7.07, 21.14], [-3.83, 4.43, 21.23], [-5.62, 2.04, 21.11], [-2.86, 4.98, 22.94], [-0.98, 2.56, 22.77], [-2.79, 0.07, 22.78], [-0.96, 7.63, 22.68], [-0.89, 4.48, 22.73], [-2.83, 1.99, 22.69], [-1.08, 9.49, 22.78], [-2.81, 7.07, 22.7], [-5.66, 10.02, 24.62], [-3.94, 7.78, 23.94], [-5.59, 5.03, 24.15], [-3.92, 2.41, 24.21], [-3.63, 9.51, 24.42], [-5.54, 6.96, 24.26], [-3.97, 4.28, 24.57], [-5.65, 1.84, 24.19], [-8.47, 4.99, 6.57], [-6.7, 2.71, 7.15], [-8.17, 0.13, 7.02], [-6.78, 7.66, 7.05], [-6.54, 4.47, 6.85], [-8.33, 1.93, 6.93], [-6.63, 9.41, 6.65], [-8.4, 6.93, 6.93], [-11.16, 10.06, 8.24], [-9.32, 7.6, 8.38], [-0.02, 5.1, 8.34], [-9.35, 2.55, 8.39], [-9.18, 9.51, 8.38], [-11.18, 7.06, 8.4], [-9.46, 4.41, 8.26], [-11.18, 2.03, 8.44], [-8.41, 5.04, 9.92], [-6.5, 2.62, 10.03], [-8.34, 0.04, 9.99], [-6.55, 7.6, 10.01], [-6.41, 4.52, 9.99], [-8.36, 2.01, 9.99], [-6.6, 9.48, 9.92], [-8.4, 7.12, 10.01], [-11.18, 10.11, 11.57], [-9.28, 7.68, 11.57], [-11.15, 5.11, 11.57], [-9.32, 2.54, 11.57], [-9.19, 9.58, 11.57], [-11.14, 7.07, 11.57], [-9.43, 4.41, 11.57], [-11.18, 2.08, 11.57], [-8.39, 5.05, 13.18], [-6.48, 2.63, 13.18], [-8.35, 0.05, 13.18], [-6.53, 7.6, 13.18], [-6.39, 4.53, 13.18], [-8.35, 2.01, 13.18], [-6.63, 9.47, 13.18], [-8.39, 7.13, 13.18], [-11.18, 10.11, 14.78], [-9.28, 7.68, 14.78], [-11.15, 5.11, 14.78], [-9.32, 2.54, 14.78], [-9.19, 9.58, 14.78], [-11.14, 7.07, 14.78], [-9.43, 4.41, 14.78], [-11.18, 2.08, 14.78], [-8.39, 5.05, 16.38], [-6.48, 2.63, 16.38], [-8.35, 0.05, 16.38], [-6.53, 7.6, 16.38], [-6.39, 4.53, 16.38], [-8.35, 2.01, 16.38], [-6.63, 9.47, 16.38], [-8.39, 7.13, 16.38], [-11.18, 10.11, 17.98], [-9.28, 7.68, 17.98], [-11.15, 5.11, 17.98], [-9.32, 2.54, 17.98], [-9.19, 9.58, 17.98], [-11.14, 7.07, 17.98], [-9.43, 4.41, 17.98], [-11.18, 2.08, 17.98], [-8.41, 5.03, 19.65], [-6.51, 2.62, 19.55], [-8.36, 0.05, 19.6], [-6.54, 7.61, 19.55], [-6.42, 4.52, 19.53], [-8.38, 2.03, 19.59], [-6.62, 9.48, 19.61], [-8.39, 7.11, 19.56], [-11.17, 0.0, 21.2], [-9.28, 7.64, 21.16], [-11.16, 5.1, 21.19], [-9.36, 2.58, 21.19], [-9.17, 9.56, 21.22], [-11.16, 7.06, 21.11], [-9.41, 4.46, 21.33], [-0.02, 2.07, 21.17], [-8.39, 4.97, 23.09], [-6.53, 2.55, 22.72], [-8.37, 0.08, 22.84], [-6.57, 7.57, 22.72], [-6.43, 4.45, 22.61], [-8.43, 2.04, 22.78], [-6.64, 9.43, 22.92], [-8.36, 7.04, 22.74], [-0.07, 9.91, 24.49], [-9.35, 7.72, 24.16], [-0.12, 5.29, 24.25], [-9.59, 2.54, 24.29], [-9.18, 9.58, 24.44], [-11.09, 7.13, 24.1], [-9.73, 4.39, 24.67], [-0.11, 1.86, 24.29], [-4.92, 8.61, 43.82], [-6.73, 8.61, 43.85], [-3.11, 8.61, 43.85], [-7.5, 6.92, 43.02], [-2.33, 6.92, 43.02], [-10.51, 8.61, 42.01], [-8.71, 8.61, 42.16], [-1.14, 8.61, 42.16], [-4.92, 6.92, 41.16], [-6.74, 6.92, 41.16], [-3.11, 6.92, 41.16], [-7.77, 8.61, 40.3], [-2.07, 8.61, 40.3], [-10.51, 6.92, 39.41], [-8.71, 6.93, 39.39], [-1.14, 6.92, 39.39], [-4.92, 8.62, 38.47], [-6.74, 8.61, 38.47], [-3.11, 8.6, 38.47], [-7.72, 6.93, 37.56], [-2.13, 6.92, 37.56], [-10.52, 8.62, 36.64], [-8.7, 8.61, 36.65], [-1.15, 8.61, 36.65], [-4.92, 6.93, 35.71], [-6.74, 6.93, 35.7], [-3.11, 6.92, 35.7], [-7.72, 8.61, 34.79], [-2.13, 8.61, 34.79], [-10.52, 0.19, 33.88], [-8.7, 0.18, 33.88], [-1.15, 0.18, 33.88], [-4.92, 8.62, 32.94], [-6.74, 8.61, 32.94], [-3.11, 8.6, 32.94], [-7.72, 6.93, 32.03], [-2.13, 6.92, 32.03], [-10.52, 8.62, 31.11], [-8.7, 8.61, 31.12], [-1.15, 8.61, 31.12], [-4.92, 6.91, 30.19], [-6.71, 6.98, 30.21], [-3.11, 6.89, 30.19], [-7.8, 8.59, 29.32], [-2.22, 8.67, 29.29], [-10.6, 0.02, 28.34], [-8.79, 0.06, 28.31], [-1.21, 0.15, 28.4], [-5.0, 8.73, 27.23], [-6.63, 8.99, 26.43], [-3.21, 8.45, 27.44], [-6.89, 6.8, 26.05], [-1.8, 7.07, 26.56], [-10.43, 8.14, 26.46], [-8.81, 7.2, 25.82], [-0.98, 8.96, 26.08], [-4.92, 1.87, 43.82], [-6.73, 1.87, 43.85], [-3.11, 1.87, 43.85], [-7.51, 0.18, 43.02], [-2.33, 0.18, 43.02], [-10.51, 1.87, 42.01], [-8.71, 1.87, 42.16], [-1.14, 1.86, 42.16], [-4.92, 0.18, 41.16], [-6.74, 0.18, 41.16], [-3.11, 0.18, 41.16], [-7.77, 1.87, 40.3], [-2.07, 1.87, 40.3], [-10.51, 0.18, 39.41], [-8.71, 0.18, 39.39], [-1.14, 0.18, 39.39], [-4.92, 1.88, 38.47], [-6.74, 1.87, 38.47], [-3.11, 1.86, 38.47], [-7.72, 0.18, 37.56], [-2.13, 0.18, 37.56], [-10.52, 1.88, 36.64], [-8.7, 1.87, 36.65], [-1.15, 1.87, 36.65], [-4.92, 0.19, 35.71], [-6.74, 0.19, 35.7], [-3.11, 0.18, 35.7], [-7.72, 1.87, 34.79], [-2.13, 1.87, 34.79], [-10.52, 3.56, 33.88], [-8.7, 3.55, 33.88], [-1.15, 3.55, 33.88], [-4.92, 1.88, 32.94], [-6.74, 1.87, 32.94], [-3.11, 1.86, 32.94], [-7.72, 0.18, 32.03], [-2.13, 0.18, 32.03], [-10.52, 1.88, 31.11], [-8.7, 1.87, 31.12], [-1.15, 1.87, 31.12], [-4.98, 0.16, 30.18], [-6.79, 0.18, 30.13], [-3.16, 0.11, 30.29], [-7.77, 1.88, 29.24], [-2.08, 1.83, 29.2], [-10.56, 3.61, 28.05], [-8.73, 3.63, 28.32], [-1.19, 3.3, 27.84], [-5.16, 1.57, 27.69], [-6.9, 1.82, 27.4], [-3.44, 1.34, 27.9], [-8.25, 0.23, 26.34], [-2.6, 0.17, 26.46], [-0.51, 2.43, 26.08], [-8.72, 2.02, 25.72], [-2.8, 2.01, 25.54], [-4.92, 5.24, 43.82], [-6.73, 5.24, 43.85], [-3.11, 5.24, 43.85], [-7.51, 3.55, 43.02], [-2.33, 3.55, 43.02], [-10.51, 5.24, 42.01], [-8.71, 5.24, 42.16], [-1.14, 5.23, 42.16], [-4.92, 3.55, 41.16], [-6.74, 3.55, 41.16], [-3.11, 3.55, 41.16], [-7.77, 5.24, 40.3], [-2.07, 5.24, 40.3], [-10.51, 3.55, 39.41], [-8.71, 3.56, 39.39], [-1.14, 3.55, 39.39], [-4.92, 5.25, 38.47], [-6.74, 5.24, 38.47], [-3.11, 5.23, 38.47], [-7.72, 3.55, 37.56], [-2.13, 3.55, 37.56], [-10.52, 5.25, 36.64], [-8.7, 5.24, 36.65], [-1.15, 5.24, 36.65], [-4.92, 3.56, 35.71], [-6.74, 3.56, 35.7], [-3.11, 3.55, 35.7], [-7.72, 5.24, 34.79], [-2.13, 5.24, 34.79], [-10.52, 6.93, 33.88], [-8.7, 6.92, 33.88], [-1.15, 6.92, 33.88], [-4.92, 5.25, 32.94], [-6.74, 5.24, 32.94], [-3.11, 5.23, 32.94], [-7.72, 3.55, 32.03], [-2.13, 3.55, 32.03], [-10.52, 5.25, 31.11], [-8.7, 5.24, 31.12], [-1.15, 5.24, 31.12], [-4.9, 3.57, 30.1], [-6.73, 3.52, 30.16], [-3.06, 3.58, 30.1], [-7.76, 5.28, 29.27], [-2.16, 5.28, 29.28], [-10.49, 6.84, 28.53], [-8.72, 6.96, 28.57], [-1.1, 6.94, 28.43], [-4.89, 5.47, 27.78], [-6.67, 5.39, 27.57], [-3.12, 5.52, 27.5], [-7.64, 3.52, 26.49], [-2.71, 3.97, 26.22], [-9.72, 5.43, 26.32], [-7.04, 4.91, 25.14], [-1.41, 5.32, 25.52]], "largest_force_eV_per_A": 0.067}, "notes_on_the_results": {"warnings": ["The joined cell has rearranged, moving an atom of O in CuScO₂ by 1.7 Å, and another search could end elsewhere.", "The crystals have begun to react or mix, and the values include that. These atoms have lost at least half of their shortest bonds to their own crystal, and are bonded to the other: 2 Cu of CuScO₂ (from O to N) and 4 O of CuScO₂ (from Cu to Al)."]}, "run_times": ["structure search with the learned potential PET-MAD and D3 (360 atoms): 1,489 s on 16 vCPUs (AMD EPYC).", "r²SCAN+rVV10 potentials and edges of a bulk crystal in our DFT code, 2 runs (8 atoms): 4 s each on 16 vCPUs (AMD EPYC).", "HSE06 band edges of a bulk crystal in our DFT code, 2 runs (8 atoms): 6 to 8 s each on 16 vCPUs (AMD EPYC).", "r²SCAN+rVV10 relaxation of a slab in our DFT code, 3 runs (168 to 360 atoms): 190 to 3,094 s each on 16 vCPUs (Intel Xeon).", "r²SCAN+rVV10 single point of a slab in our DFT code, 3 runs (168 to 360 atoms): 54 to 474 s each on 16 vCPUs (AMD EPYC, Intel Xeon)."]}